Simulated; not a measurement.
{"material": "Pnma GeS(001) on P2/c InNbO₄(010)", "family": "junctions of semiconductors and insulators", "design": {"substrate": "InNbO4", "film": "GeS", "fit": 1}, "method": "One abrupt interface between two stoichiometric slabs in vacuum, at 0 K, with the film strained to the substrate. Indices are on the axes of each space group's standard setting. Each crystal was relaxed beforehand in r²SCAN+rVV10 in VASP. The learned potential PET-MAD ranked its faces and endings, and with D3 chose the arrangement, and but for magnetic metals and some other magnets set the film's thinning and inner displacements and each slab's far face, which DFT holds as they are. r²SCAN+rVV10 in our DFT code (PAW, 480 eV, dipole correction) relaxed up to 6 Å on each side of the interface, and the same atoms of each slab alone, for up to three pairs of endings. The values are those of the pair with the highest work of separation less the cost of its two cuts, which is the potential's less what the bare slabs gain in DFT. Band edges are those of the unstrained bulk crystals in HSE06, plus any spin–orbit shift from r²SCAN in VASP, lined up by the atoms' potentials in each slab's middle, and followed to the interface along any field there.", "check_against_measurements": {"summary": "The valence offsets were compared with published measurements on 103 pairs, whatever face was measured, and the conduction offsets on 40, many of them derived from measured gaps. They were 0.91 and 0.93 eV off (root mean square). Half of the valence offsets were within 0.38 eV, but 19 missed by over 1 eV, and the worst by 3.9 eV. Sorted afterwards, those with a face that is said to be made neutral by a partly filled plane, or with a warning of a field, did no better than predicting no change, and those with a gap of over 6 eV were about 1.2 eV off. The work and the dipole are unchecked. About a fifth of the library was added after this comparison: most of its magnets, ordered alloys and semimetals, every crystal of over 24 atoms, and those with Pr, Nd or a noble gas.", "properties": {"valence offset": {"bar": "missed, with a mean error in a change of 0.92 eV, against a bar of 0.35 and 1.76 for predicting no change", "least_change_taken_as_resolved": "0.95 eV"}, "conduction offset": {"bar": "missed, with a mean error in a change of 0.70 eV, against a bar of 0.35 and 1.42 for predicting no change", "least_change_taken_as_resolved": "0.95 eV"}}}, "warnings": ["Nothing tests how far the two crystals would react in time, or whether this interface could be grown. Other faces, endings or oxygen contents can give very different values."], "substrate": {"formula": "InNbO4", "space_group": "P2/c", "lattice_lengths_A": [4.849, 5.783, 5.146], "face": "(010)", "cells_in_the_ending": 1, "outer_planes_before_relaxing": "O₂, In at 0.4 Å, Nb at 1.2 Å, O₂ at 1.6 Å", "on_the_relaxed_bare_face": "each element's outermost atom lies at a depth of 0.0 Å for O, 0.6 Å for In and 1.1 Å for Nb", "hse06_gap_eV": 4.87, "r2scan_rvv10_gap_without_spin_orbit_coupling_eV": 3.82, "spin_orbit_coupling_included": true, "bare_ionisation_energy_eV": 8.01, "bare_electron_affinity_eV": 3.14}, "film": {"formula": "GeS", "space_group": "Pnma", "lattice_lengths_A": [10.519, 3.602, 4.409], "face": "(001)", "cells_in_the_ending": 1, "outer_planes_before_relaxing": "Ge, S₂ at 1.6 Å, Ge at 2.2 Å", "on_the_relaxed_bare_face": "each element's outermost atom lies at a depth of 0.0 Å for Ge and 1.2 Å for S", "note": "The lattice lengths are the unstrained crystal's, and the bare levels the strained film's.", "hse06_gap_eV": 1.69, "r2scan_rvv10_gap_without_spin_orbit_coupling_eV": 1.3, "spin_orbit_coupling_included": true, "bare_ionisation_energy_eV": 5.13, "bare_electron_affinity_eV": 3.44}, "fit": "2 cells of GeS(001) on 3 of InNbO₄(010), with [010] along [10-1], in 74.9 Å² and 224 atoms; the film is strained by +2.4% and −3.6% in the plane and +0.7% along its normal", "values": {"valence_offset_eV": 2.96, "conduction_offset_eV": -0.22, "work_of_separation_J_per_m2": 0.48, "shortest_distance_across_A": 1.97, "interface_dipole_eV": 0.08, "alignment": "straddling (type I), with the lower conduction edge in GeS and the higher valence edge in GeS"}, "standard_errors": {}, "definitions": {"valence_offset_eV": "The film's valence edge less the substrate's.", "conduction_offset_eV": "The film's conduction edge less the substrate's.", "work_of_separation_J_per_m2": "The energy to part the interface into two relaxed slabs, with the film still strained.", "shortest_distance_across_A": "The shortest distance between an atom of the substrate and one of the film.", "interface_dipole_eV": "How far joining raises the film's levels against the substrate's, from where a common vacuum level puts them."}, "search": ["the learned potential PET-MAD, with D3's dispersion, relaxed 32 placings, and has a work of separation of 0.44 J/m² for this one", "InNbO₄ ends, before relaxing and in one cell of its face, in O₂, In at 0.4 Å, Nb at 1.2 Å, O₂ at 1.6 Å", "GeS ends, before relaxing and in one cell of its face, in Ge, S₂ at 1.6 Å, Ge at 2.2 Å"], "other_endings": [], "bonding": "shortest distance across 1.97 Å (Ge–O, the film's atom first); contacts within 1.17 times their covalent radii and 0.7 Å of both atoms' shortest: Ge–O 1.3 per nm² at 1.97 Å, Ge–In 1.3 per nm² at 2.72 Å", "structure": {"cell_A": [[4.941, 5.145, 0.0], [-9.606, 5.145, 0.0], [0.0, 0.0, 60.48]], "symbols": "O O In Nb O O O O Nb In O O O O In Nb O O O O Nb In O O O O In Nb O O O O Nb In O O O O In Nb O O O O Nb In O O O O In Nb O O O O Nb In O O O O In Nb O O O O Nb In O O O O In Nb O O O O Nb In O O O O In Nb O O O O Nb In O O O O In Nb O O O O Nb In O O O O In Nb O O O O Nb In O O O O In Nb O O O O Nb In O O O O In Nb O O O O Nb In O O Ge S S Ge Ge S S Ge Ge S S Ge Ge S S Ge Ge S S Ge Ge S S Ge Ge S S Ge Ge S S Ge Ge S S Ge Ge S S Ge Ge S S Ge Ge S S Ge Ge S S Ge Ge S S Ge Ge S S Ge Ge S S Ge Ge S S Ge Ge S S Ge Ge S S Ge Ge S S Ge", "substrate_atoms": 144, "positions_from_the_learned_potential_A": [[-3.46, 7.43, 7.31], [-1.17, 5.45, 7.31], [-4.78, 3.87, 7.89], [-2.31, 6.44, 8.4], [-8.25, 4.9, 8.97], [-1.22, 7.97, 8.97], [-1.27, 5.43, 10.11], [-3.35, 7.44, 10.11], [-7.2, 3.86, 10.6], [0.12, 6.43, 11.34], [-1.02, 8.22, 11.75], [-8.45, 4.65, 11.75], [-3.55, 7.21, 13.09], [-1.07, 5.65, 13.09], [-4.78, 3.86, 13.46], [-2.31, 6.43, 14.27], [-8.23, 4.83, 14.71], [-1.24, 8.03, 14.71], [-1.28, 5.46, 15.89], [-3.34, 7.4, 15.89], [-2.26, 9.0, 16.33], [0.11, 6.43, 17.14], [-1.02, 8.23, 17.51], [-8.45, 4.64, 17.51], [-3.55, 7.21, 18.87], [-1.07, 5.65, 18.87], [-4.78, 3.86, 19.24], [-2.31, 6.43, 20.05], [-8.23, 4.83, 20.5], [-1.24, 8.03, 20.5], [-1.28, 5.46, 21.67], [-3.34, 7.4, 21.67], [-2.26, 9.0, 22.12], [0.11, 6.43, 22.92], [-1.02, 8.23, 23.3], [-8.45, 4.64, 23.3], [-3.56, 7.21, 24.67], [-1.06, 5.64, 24.67], [-4.77, 3.87, 25.02], [-2.29, 6.47, 25.82], [-8.25, 4.87, 26.28], [-1.26, 8.05, 26.26], [-1.22, 5.42, 27.44], [-3.32, 7.4, 27.5], [-7.24, 3.9, 27.96], [0.16, 6.4, 28.69], [-1.09, 8.21, 29.05], [-8.37, 4.84, 29.12], [1.3, 2.28, 7.31], [-6.02, 5.45, 7.31], [-4.69, 9.01, 7.89], [-7.16, 6.44, 8.4], [1.45, 4.9, 8.97], [-6.07, 7.97, 8.97], [-6.12, 5.43, 10.11], [1.41, 2.29, 10.11], [2.49, 3.86, 10.6], [-4.73, 6.43, 11.34], [-5.87, 8.22, 11.75], [1.25, 4.65, 11.75], [1.2, 2.07, 13.09], [-5.92, 5.65, 13.09], [-4.69, 9.0, 13.46], [-7.16, 6.43, 14.27], [1.47, 4.83, 14.71], [-6.08, 8.03, 14.71], [-6.13, 5.46, 15.89], [1.42, 2.26, 15.89], [2.49, 3.86, 16.33], [-4.73, 6.43, 17.14], [-5.87, 8.23, 17.51], [1.25, 4.64, 17.51], [1.2, 2.07, 18.87], [-5.92, 5.65, 18.87], [-4.69, 9.0, 19.24], [-7.16, 6.43, 20.05], [1.47, 4.83, 20.5], [-6.08, 8.03, 20.5], [-6.13, 5.46, 21.67], [1.42, 2.26, 21.67], [2.49, 3.86, 22.12], [-4.73, 6.43, 22.92], [-5.87, 8.23, 23.3], [1.25, 4.64, 23.3], [1.21, 2.07, 24.64], [-5.91, 5.64, 24.64], [-4.68, 9.02, 25.01], [-7.14, 6.44, 25.8], [1.46, 4.8, 26.28], [-6.05, 8.01, 26.27], [-6.11, 5.44, 27.43], [1.44, 2.3, 27.44], [2.57, 3.8, 28.01], [-4.7, 6.37, 28.58], [-5.9, 7.98, 29.13], [1.45, 4.73, 29.13], [-3.55, 2.28, 7.31], [3.68, 5.45, 7.31], [0.06, 3.87, 7.89], [-2.41, 1.29, 8.4], [-3.4, 4.9, 8.97], [-1.32, 2.83, 8.97], [3.58, 5.43, 10.11], [-3.44, 2.29, 10.11], [-2.35, 3.86, 10.6], [0.02, 1.29, 11.34], [-1.11, 3.07, 11.75], [-3.6, 4.65, 11.75], [-3.64, 2.07, 13.09], [3.78, 5.65, 13.09], [0.07, 3.86, 13.46], [2.54, 6.43, 14.27], [-3.38, 4.83, 14.71], [-1.33, 2.89, 14.71], [3.57, 5.46, 15.89], [-3.43, 2.26, 15.89], [-2.36, 3.86, 16.33], [0.02, 1.29, 17.14], [-1.11, 3.08, 17.51], [-3.6, 4.64, 17.51], [-3.64, 2.07, 18.87], [3.78, 5.65, 18.87], [0.07, 3.86, 19.24], [2.54, 6.43, 20.05], [-3.38, 4.83, 20.5], [-1.33, 2.89, 20.5], [3.57, 5.46, 21.67], [-3.43, 2.26, 21.67], [-2.36, 3.86, 22.12], [0.02, 1.29, 22.92], [-1.11, 3.08, 23.3], [-3.6, 4.64, 23.3], [-3.66, 2.06, 24.66], [3.77, 5.65, 24.65], [0.08, 3.85, 24.98], [2.48, 6.35, 25.81], [-3.39, 4.84, 26.31], [-1.31, 2.86, 26.26], [3.58, 5.4, 27.43], [-3.45, 2.26, 27.43], [-2.22, 3.79, 27.78], [0.05, 1.26, 28.5], [-1.16, 2.88, 29.01], [-3.46, 4.73, 29.18], [-7.44, 7.02, 53.17], [-5.5, 7.61, 51.89], [3.18, 5.92, 51.9], [-3.78, 5.89, 51.37], [-0.27, 1.86, 50.29], [-5.24, 4.81, 49.79], [-1.92, 3.56, 49.7], [-6.95, 6.45, 49.07], [-3.38, 2.5, 48.11], [-5.47, 7.5, 47.47], [3.22, 6.01, 47.38], [-3.84, 5.8, 46.81], [-0.27, 1.94, 45.77], [-5.28, 4.72, 45.2], [-1.93, 3.63, 45.15], [-6.94, 6.41, 44.59], [-3.38, 2.55, 43.55], [-5.5, 7.5, 42.99], [3.22, 6.01, 42.94], [-3.84, 5.8, 42.37], [-0.27, 1.94, 41.33], [-5.28, 4.72, 40.77], [-1.93, 3.63, 40.71], [-6.94, 6.41, 40.15], [-3.38, 2.55, 39.11], [-5.5, 7.5, 38.55], [3.22, 6.01, 38.5], [-3.84, 5.8, 37.93], [-0.27, 1.94, 36.9], [-5.29, 4.71, 36.33], [-1.9, 3.6, 36.35], [-6.96, 6.4, 35.58], [-3.36, 2.59, 34.71], [-5.48, 7.47, 33.98], [-1.67, 0.92, 33.99], [-3.82, 5.75, 33.42], [-0.3, 2.02, 32.38], [-5.34, 4.79, 31.72], [-1.99, 3.78, 31.96], [-3.9, 3.36, 30.5], [-4.96, 9.6, 53.17], [-7.97, 5.04, 51.89], [0.71, 3.35, 51.9], [-1.31, 8.46, 51.37], [2.2, 4.43, 50.29], [-2.77, 7.38, 49.79], [0.55, 6.13, 49.7], [-4.48, 9.03, 49.07], [-0.91, 5.07, 48.11], [-7.94, 4.93, 47.47], [0.75, 3.43, 47.38], [-1.37, 8.38, 46.81], [2.2, 4.51, 45.77], [-2.81, 7.29, 45.2], [0.54, 6.2, 45.15], [-4.47, 8.98, 44.59], [-0.91, 5.12, 43.55], [-7.97, 4.92, 42.99], [0.75, 3.43, 42.94], [-1.37, 8.38, 42.37], [2.2, 4.51, 41.33], [-2.81, 7.29, 40.77], [0.54, 6.2, 40.71], [-4.47, 8.98, 40.15], [-0.91, 5.12, 39.11], [-7.97, 4.92, 38.55], [0.75, 3.43, 38.5], [-1.37, 8.38, 37.93], [2.2, 4.51, 36.9], [-2.81, 7.29, 36.32], [0.55, 6.18, 36.23], [-4.48, 8.96, 35.59], [-0.88, 5.11, 34.62], [-7.99, 4.92, 33.96], [0.77, 3.38, 34.02], [-1.38, 8.42, 33.37], [2.15, 4.59, 32.4], [-2.82, 7.2, 31.76], [0.48, 6.26, 32.41], [-1.18, 5.69, 30.95]], "relaxed_positions_A": [[-3.46, 7.43, 7.31], [-1.17, 5.45, 7.31], [-4.78, 3.87, 7.89], [-2.31, 6.44, 8.4], [-8.25, 4.9, 8.97], [-1.22, 7.97, 8.97], [-1.27, 5.43, 10.11], [-3.35, 7.44, 10.11], [-7.2, 3.86, 10.6], [0.12, 6.43, 11.34], [-1.02, 8.22, 11.75], [-8.45, 4.65, 11.75], [-3.55, 7.21, 13.09], [-1.07, 5.65, 13.09], [-4.78, 3.86, 13.46], [-2.31, 6.43, 14.27], [-8.23, 4.83, 14.71], [-1.24, 8.03, 14.71], [-1.28, 5.46, 15.89], [-3.34, 7.4, 15.89], [-2.26, 9.0, 16.33], [0.11, 6.43, 17.14], [-1.02, 8.23, 17.51], [-8.45, 4.64, 17.51], [-3.55, 7.21, 18.87], [-1.07, 5.65, 18.87], [-4.78, 3.86, 19.24], [-2.31, 6.43, 20.05], [-8.23, 4.83, 20.5], [-1.24, 8.03, 20.5], [-1.28, 5.46, 21.67], [-3.34, 7.4, 21.67], [-2.26, 9.0, 22.12], [0.11, 6.43, 22.92], [-1.02, 8.23, 23.3], [-8.45, 4.64, 23.3], [-3.56, 7.21, 24.66], [-1.07, 5.64, 24.66], [-4.77, 3.86, 25.05], [-2.3, 6.46, 25.83], [-8.25, 4.87, 26.28], [-1.27, 8.04, 26.25], [-1.22, 5.42, 27.42], [-3.33, 7.4, 27.5], [-7.24, 3.89, 27.97], [0.15, 6.4, 28.71], [-1.08, 8.2, 29.03], [-8.36, 4.83, 29.12], [1.3, 2.28, 7.31], [-6.02, 5.45, 7.31], [-4.69, 9.01, 7.89], [-7.16, 6.44, 8.4], [1.45, 4.9, 8.97], [-6.07, 7.97, 8.97], [-6.12, 5.43, 10.11], [1.41, 2.29, 10.11], [2.49, 3.86, 10.6], [-4.73, 6.43, 11.34], [-5.87, 8.22, 11.75], [1.25, 4.65, 11.75], [1.2, 2.07, 13.09], [-5.92, 5.65, 13.09], [-4.69, 9.0, 13.46], [-7.16, 6.43, 14.27], [1.47, 4.83, 14.71], [-6.08, 8.03, 14.71], [-6.13, 5.46, 15.89], [1.42, 2.26, 15.89], [2.49, 3.86, 16.33], [-4.73, 6.43, 17.14], [-5.87, 8.23, 17.51], [1.25, 4.64, 17.51], [1.2, 2.07, 18.87], [-5.92, 5.65, 18.87], [-4.69, 9.0, 19.24], [-7.16, 6.43, 20.05], [1.47, 4.83, 20.5], [-6.08, 8.03, 20.5], [-6.13, 5.46, 21.67], [1.42, 2.26, 21.67], [2.49, 3.86, 22.12], [-4.73, 6.43, 22.92], [-5.87, 8.23, 23.3], [1.25, 4.64, 23.3], [1.21, 2.06, 24.64], [-5.91, 5.64, 24.64], [-4.68, 9.02, 25.03], [-7.14, 6.44, 25.82], [1.46, 4.81, 26.27], [-6.06, 8.01, 26.27], [-6.1, 5.44, 27.44], [1.42, 2.29, 27.43], [2.57, 3.8, 28.0], [-4.71, 6.37, 28.64], [-5.92, 7.99, 29.12], [1.45, 4.74, 29.11], [-3.55, 2.28, 7.31], [3.68, 5.45, 7.31], [0.06, 3.87, 7.89], [-2.41, 1.29, 8.4], [-3.4, 4.9, 8.97], [-1.32, 2.83, 8.97], [3.58, 5.43, 10.11], [-3.44, 2.29, 10.11], [-2.35, 3.86, 10.6], [0.02, 1.29, 11.34], [-1.11, 3.07, 11.75], [-3.6, 4.65, 11.75], [-3.64, 2.07, 13.09], [3.78, 5.65, 13.09], [0.07, 3.86, 13.46], [2.54, 6.43, 14.27], [-3.38, 4.83, 14.71], [-1.33, 2.89, 14.71], [3.57, 5.46, 15.89], [-3.43, 2.26, 15.89], [-2.36, 3.86, 16.33], [0.02, 1.29, 17.14], [-1.11, 3.08, 17.51], [-3.6, 4.64, 17.51], [-3.64, 2.07, 18.87], [3.78, 5.65, 18.87], [0.07, 3.86, 19.24], [2.54, 6.43, 20.05], [-3.38, 4.83, 20.5], [-1.33, 2.89, 20.5], [3.57, 5.46, 21.67], [-3.43, 2.26, 21.67], [-2.36, 3.86, 22.12], [0.02, 1.29, 22.92], [-1.11, 3.08, 23.3], [-3.6, 4.64, 23.3], [-3.65, 2.06, 24.65], [3.77, 5.65, 24.64], [0.08, 3.85, 25.0], [2.49, 6.36, 25.82], [-3.39, 4.84, 26.31], [-1.31, 2.86, 26.25], [3.6, 5.4, 27.42], [-3.45, 2.26, 27.42], [-2.23, 3.8, 27.8], [0.05, 1.26, 28.56], [-1.16, 2.89, 29.01], [-3.45, 4.71, 29.16], [-7.42, 7.01, 53.18], [-5.48, 7.6, 51.89], [3.2, 5.91, 51.9], [-3.77, 5.88, 51.38], [-0.26, 1.84, 50.3], [-5.23, 4.79, 49.79], [-1.9, 3.55, 49.71], [-6.93, 6.44, 49.07], [-3.36, 2.49, 48.11], [-5.46, 7.49, 47.48], [3.24, 5.99, 47.38], [-3.83, 5.79, 46.81], [-0.26, 1.93, 45.78], [-5.27, 4.71, 45.21], [-1.91, 3.62, 45.16], [-6.93, 6.4, 44.59], [-3.36, 2.54, 43.55], [-5.48, 7.48, 42.99], [3.24, 5.99, 42.94], [-3.83, 5.79, 42.38], [-0.26, 1.93, 41.34], [-5.27, 4.71, 40.77], [-1.91, 3.62, 40.72], [-6.93, 6.4, 40.16], [-3.36, 2.54, 39.11], [-5.48, 7.48, 38.55], [3.24, 5.99, 38.5], [-3.83, 5.79, 37.94], [-0.26, 1.93, 36.9], [-5.28, 4.71, 36.33], [-1.9, 3.59, 36.34], [-6.92, 6.38, 35.57], [-3.37, 2.59, 34.73], [-5.47, 7.47, 33.95], [-1.65, 0.91, 33.99], [-3.85, 5.77, 33.37], [-0.3, 2.03, 32.38], [-5.35, 4.84, 31.63], [-2.02, 3.81, 31.99], [-3.9, 3.35, 30.51], [-4.95, 9.59, 53.18], [-7.95, 5.02, 51.89], [0.73, 3.33, 51.9], [-1.3, 8.45, 51.38], [2.21, 4.42, 50.3], [-2.76, 7.37, 49.79], [0.57, 6.12, 49.71], [-4.46, 9.01, 49.07], [-0.89, 5.06, 48.11], [-7.93, 4.92, 47.48], [0.77, 3.42, 47.38], [-1.36, 8.36, 46.81], [2.21, 4.5, 45.78], [-2.8, 7.28, 45.21], [0.56, 6.19, 45.16], [-4.46, 8.97, 44.59], [-0.89, 5.11, 43.55], [-7.95, 4.91, 42.99], [0.77, 3.42, 42.94], [-1.36, 8.36, 42.38], [2.21, 4.5, 41.34], [-2.8, 7.28, 40.77], [0.56, 6.19, 40.72], [-4.46, 8.97, 40.16], [-0.89, 5.11, 39.11], [-7.95, 4.91, 38.55], [0.77, 3.42, 38.5], [-1.36, 8.36, 37.94], [2.21, 4.5, 36.9], [-2.8, 7.3, 36.31], [0.56, 6.17, 36.25], [-4.46, 8.94, 35.58], [-0.92, 5.11, 34.67], [-7.97, 4.92, 33.93], [0.78, 3.39, 34.01], [-1.39, 8.45, 33.28], [2.13, 4.64, 32.39], [-2.85, 7.21, 31.68], [0.46, 6.34, 32.45], [-1.17, 5.71, 30.98]], "largest_force_eV_per_A": 0.035}, "run_times": ["structure search with the learned potential PET-MAD and D3 (224 atoms): 725 s on 16 vCPUs (AMD EPYC).", "r²SCAN+rVV10 potentials and edges of a bulk crystal in our DFT code, 2 runs (8 to 12 atoms): 6 to 7 s each on 16 vCPUs (AMD EPYC, Intel Xeon).", "HSE06 band edges of a bulk crystal in our DFT code, 2 runs (8 to 12 atoms): 6 to 10 s each on 16 vCPUs (AMD EPYC).", "r²SCAN+rVV10 relaxation of a slab in our DFT code, 3 runs (80 to 224 atoms): 58 to 561 s each on 16 vCPUs (AMD EPYC, Intel Xeon).", "r²SCAN+rVV10 single point of a slab in our DFT code, 3 runs (80 to 224 atoms): 58 to 305 s each on 16 vCPUs (AMD EPYC, Intel Xeon)."]}